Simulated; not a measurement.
{"series": "Wet etching by H₂O₂ with HCl, as an oxidant, with 3 further water molecules: M(OH)₃–M′H₃", "what_changes": "the elements M and M′", "about": "These values are gathered from the members' own records, and the series may have further members that aren't given here. A pair of members is compared in the methods that have both. The methods disagree on it if two put it in opposite orders, each by more than any stated margin, and it's otherwise too close to tell if one is within that margin. Signs are counted likewise. A percentage is null where the mean size is within the margin. Agreement between methods doesn't show that they're right.", "quantities": [{"quantity": "the free-energy barrier at 25 °C, in kJ/mol, as the largest rise from the separate reactants, their complex or an intermediate", "methods_and_checks": ["Each cluster is a free molecule, whose name gives the bond that breaks after a dash, or as atoms 1 and 2 of its SMILES, and one step's rate isn't a film's etch rate. The functionals' values are def2-TZVPD single points by PySCF 2.15.1, in SMD water unless another continuum is named, on B3LYP-D4's structures, which a learned potential proposed, and with B3LYP-D4's vibrations. Any CCSD(T) is Psi4 1.11's DLPNO, with MP2's correction to the basis limit and ωB97M-V's solvation. The separate reactants are the cluster alone, and the etchant with its waters, each at 1 mol/L but for water, which is pure. Every method's barrier is along the path whose top is the lowest found by ωB97M-V, though it may start from a minimum beside that path, and every method's highest free energy is on that same path, which needn't be the lowest by the other methods. These calculations missed their check against measurements. ωB97M-V's barriers are 13 kJ/mol (17%) off on average for molecules in water, and order 49 of 53 clearly different pairs rightly, but its differences are about as far off as the measured ones are large. Against films' etch rates it's 27 kJ/mol (30%) off for Si, Ge and their compounds, and 44 (54%) too low for metals' oxides. It orders only 24 of 35 clear pairs of films rightly, and wrongly makes nitride faster than silica in dilute HF, and Ge slower than Si in H₂O₂.", "In our oxidations by peroxides, ωB97M-V is on average 14 kJ/mol (about 12% of the barrier) above CCSD(T) at 100 highest saddles whose O–O is over 1.7 Å, by up to 49, but on average level with it at 292 shorter ones. So a barrier with a long O–O is probably too high, and its choice between two mechanisms with unlike O–O lengths is unreliable.", "The products' complex is the lowest oxidised form that was found, which may lie further steps beyond the last saddle.", "The etchant's parts start together, and the cost of bringing them together from a dilute bath is left out."], "members": [{"member": "Si(OH)₃–SiH₃", "note": "Oxidation in several steps. Its zero leaves out the coming together of Cl⁻, H₃O⁺ and H₂O₂ from a dilute bath, whose free energy is +42 kJ/mol by ωB97M-V at 1 mol/L, from three waters round each.", "ωB97M-V": 90.4, "PBE0-D3(BJ)": 74.7, "r²SCAN-D4": 58.2, "LC-ωPBE-D3(BJ)": 107.0, "ωB97M-V in C-PCM": 82.8}, {"member": "Si(OH)₃–GeH₃", "note": "Oxidation in several steps. Its zero leaves out the coming together of Cl⁻, H₃O⁺ and H₂O₂ from a dilute bath, whose free energy is +42 kJ/mol by ωB97M-V at 1 mol/L, from three waters round each.", "ωB97M-V": 94.3, "PBE0-D3(BJ)": 75.3, "r²SCAN-D4": 50.9, "LC-ωPBE-D3(BJ)": 112.2, "ωB97M-V in C-PCM": 87.4}, {"member": "Ge(OH)₃–SiH₃", "note": "Oxidation in several steps. Its zero leaves out the coming together of Cl⁻, H₃O⁺ and H₂O₂ from a dilute bath, whose free energy is +42 kJ/mol by ωB97M-V at 1 mol/L, from three waters round each.", "ωB97M-V": 93.4, "PBE0-D3(BJ)": 74.5, "r²SCAN-D4": 60.7, "LC-ωPBE-D3(BJ)": 109.8, "ωB97M-V in C-PCM": 91.5}, {"member": "Ge(OH)₃–GeH₃", "note": "Oxidation in several steps. Its zero leaves out the coming together of Cl⁻, H₃O⁺ and H₂O₂ from a dilute bath, whose free energy is +42 kJ/mol by ωB97M-V at 1 mol/L, from three waters round each. Its record lists a doubt.", "ωB97M-V": 110.4, "ωB97M-V in C-PCM": 102.5}]}, {"quantity": "the path's highest free energy above the separate reactants at 25 °C, in kJ/mol", "methods_and_checks": ["Each cluster is a free molecule, whose name gives the bond that breaks after a dash, or as atoms 1 and 2 of its SMILES, and one step's rate isn't a film's etch rate. The functionals' values are def2-TZVPD single points by PySCF 2.15.1, in SMD water unless another continuum is named, on B3LYP-D4's structures, which a learned potential proposed, and with B3LYP-D4's vibrations. Any CCSD(T) is Psi4 1.11's DLPNO, with MP2's correction to the basis limit and ωB97M-V's solvation. The separate reactants are the cluster alone, and the etchant with its waters, each at 1 mol/L but for water, which is pure. Every method's barrier is along the path whose top is the lowest found by ωB97M-V, though it may start from a minimum beside that path, and every method's highest free energy is on that same path, which needn't be the lowest by the other methods. These calculations missed their check against measurements. ωB97M-V's barriers are 13 kJ/mol (17%) off on average for molecules in water, and order 49 of 53 clearly different pairs rightly, but its differences are about as far off as the measured ones are large. Against films' etch rates it's 27 kJ/mol (30%) off for Si, Ge and their compounds, and 44 (54%) too low for metals' oxides. It orders only 24 of 35 clear pairs of films rightly, and wrongly makes nitride faster than silica in dilute HF, and Ge slower than Si in H₂O₂.", "In our oxidations by peroxides, ωB97M-V is on average 14 kJ/mol (about 12% of the barrier) above CCSD(T) at 100 highest saddles whose O–O is over 1.7 Å, by up to 49, but on average level with it at 292 shorter ones. So a barrier with a long O–O is probably too high, and its choice between two mechanisms with unlike O–O lengths is unreliable.", "The products' complex is the lowest oxidised form that was found, which may lie further steps beyond the last saddle.", "The etchant's parts start together, and the cost of bringing them together from a dilute bath is left out."], "members": [{"member": "Si(OH)₃–SiH₃", "ωB97M-V": 90.4, "PBE0-D3(BJ)": 74.7, "r²SCAN-D4": 58.2, "LC-ωPBE-D3(BJ)": 107.0, "ωB97M-V in C-PCM": 82.8}, {"member": "Si(OH)₃–GeH₃", "ωB97M-V": 94.3, "PBE0-D3(BJ)": 75.3, "r²SCAN-D4": 50.9, "LC-ωPBE-D3(BJ)": 112.2, "ωB97M-V in C-PCM": 87.4}, {"member": "Ge(OH)₃–SiH₃", "ωB97M-V": 36.7, "PBE0-D3(BJ)": 36.4, "r²SCAN-D4": 31.6, "LC-ωPBE-D3(BJ)": 87.8, "ωB97M-V in C-PCM": 27.2}, {"member": "Ge(OH)₃–GeH₃", "ωB97M-V": 110.4, "ωB97M-V in C-PCM": 102.5}]}]}